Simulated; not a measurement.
{"series": "Adsorption of the hydrides of Ge, As, Se and Br on fluorinated β-Ga₂O₃(010), with 2.9 terminal F and 8.7 bridging F per nm²", "what_changes": "the element", "about": "These values are gathered from the members' own records, and the series may have further members that aren't given here. A pair of members is compared in the methods that have both. The methods disagree on it if two put it in opposite orders, each by more than any stated margin, and it's otherwise too close to tell if one is within that margin. Signs are counted likewise. A percentage is null where the mean size is within the margin. Agreement between methods doesn't show that they're right.", "quantities": [{"quantity": "adsorption energy, in eV", "methods_and_checks": ["Plane-wave PAW DFT, with one adsorbate in a periodic slab's cell. A learned potential proposed the poses, r²SCAN+rVV10 relaxed the best, and the other functionals took its lowest structure, which they relaxed again on metals and left as it was elsewhere, so another form may be lower in them. Each value is for the lowest structure found in which the adsorbate stays whole, counted from the clean slab and the free adsorbate, and is negative for binding. A member that reacted in every start, or in effect in its lowest structure, is missing. Reactions weren't searched for and no barrier was calculated, so a member with no remark on a lower product may be only metastable too. Members can also differ in their cell, as each one's coverage shows, and unlike surfaces in their slab's thickness and in how fully they're ended."], "members": [{"member": "GeH4", "note": "0.7 per nm²; H bonded to the surface's Ga at 1.80 Å; counted from a metastable form of the clean slab; its class is unchecked against measurements", "r²SCAN+rVV10": -0.66, "rev-vdW-DF2": -0.56, "RPBE-D3": -0.48, "HSE06-D3": -0.65, "ωB97M-V": -0.6}, {"member": "AsH3", "note": "0.7 per nm²; As bonded to the surface's Ga at 2.45 Å, with 1 Ga–F bond of the slab opened; counted from a metastable form of the clean slab; its class is unchecked against measurements", "r²SCAN+rVV10": -1.22, "rev-vdW-DF2": -1.04, "RPBE-D3": -0.94, "HSE06-D3": -1.3, "ωB97M-V": -1.16}, {"member": "HBr", "note": "0.7 per nm²; Br bonded to the surface's Ga at 2.74 Å, hydrogen-bonded; counted from a metastable form of the clean slab; the search also met a lower product of a reaction, at -1.66 eV in r²SCAN+rVV10; its class is unchecked against measurements", "r²SCAN+rVV10": -0.74, "rev-vdW-DF2": -0.61, "RPBE-D3": -0.5, "HSE06-D3": -0.67, "ωB97M-V": -0.66}], "agreement": {"margin": 0.05, "all methods": {"on_each_member's_sign": {"agree": 3, "disagree": 0}, "on_each_pair's_order": {"agree": 2, "disagree": 0, "too_close_to_tell": 1}}, "rev-vdW-DF2 against r²SCAN+rVV10": {"on_each_member's_sign": {"agree": 3, "disagree": 0}, "on_each_pair's_order": {"agree": 2, "disagree": 0, "too_close_to_tell": 1}, "mean_difference": 0.137, "mean_absolute_difference_as_percent_of_the_mean_size": 15.6, "mean_absolute_difference_in_changes_between_members_as_percent_of_their_mean_size": 14.3}, "RPBE-D3 against r²SCAN+rVV10": {"on_each_member's_sign": {"agree": 3, "disagree": 0}, "on_each_pair's_order": {"agree": 2, "disagree": 0, "too_close_to_tell": 1}, "mean_difference": 0.233, "mean_absolute_difference_as_percent_of_the_mean_size": 26.7, "mean_absolute_difference_in_changes_between_members_as_percent_of_their_mean_size": 17.9}, "HSE06-D3 against r²SCAN+rVV10": {"on_each_member's_sign": {"agree": 3, "disagree": 0}, "on_each_pair's_order": {"agree": 2, "disagree": 0, "too_close_to_tell": 1}, "mean_difference": 0.0, "mean_absolute_difference_as_percent_of_the_mean_size": 6.1, "mean_absolute_difference_in_changes_between_members_as_percent_of_their_mean_size": 26.8}, "ωB97M-V against r²SCAN+rVV10": {"on_each_member's_sign": {"agree": 3, "disagree": 0}, "on_each_pair's_order": {"agree": 3, "disagree": 0}, "mean_difference": 0.0667, "mean_absolute_difference_as_percent_of_the_mean_size": 7.6, "mean_absolute_difference_in_changes_between_members_as_percent_of_their_mean_size": 3.6}}}]}